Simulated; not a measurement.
{"series": "Pairs of B on a site of Si with a defect between the sites in silicon, at the charge +1", "what_changes": "the partner", "about": "These values are gathered from the members' own records, and the series may have further members that aren't given here. A pair of members is compared in the methods that have both. The methods disagree on it if two put it in opposite orders, each by more than any stated margin, and it's otherwise too close to tell if one is within that margin. Signs are counted likewise. A percentage is null where the mean size is within the margin. Agreement between methods doesn't show that they're right.", "quantities": [{"quantity": "the relaxation volume with the Fermi level tied to the conduction band's edge, in Å³", "methods_and_checks": ["Plane-wave PAW DFT, from supercells' stresses, with each method on its own lattice. Against measurements, and as a share of their mean size, HSE06 missed the volumes of 12 dopants in Si, Ge, GaAs and diamond by 20% on average, the pressure shifts of 16 levels in Si, Ge, GaAs and InP by 19%, and the traceless dipoles of 6 defects in Si and diamond by 26%, with every clear sign right. Most of those levels' shifts are largely the band's own. No other host was checked, and so no oxide or nitride."], "members": [{"member": "an interstitial C", "HSE06": -6.7, "DD-r²SCAN": -6.3, "r²SCAN": -6.4}, {"member": "an interstitial Cr", "HSE06": -11.1, "DD-r²SCAN": -11.3, "r²SCAN": -12.2}, {"member": "an interstitial Fe", "HSE06": -12.3, "DD-r²SCAN": -13.2, "r²SCAN": -14.6}, {"member": "an interstitial Mn", "HSE06": -9.3, "DD-r²SCAN": -9.9, "r²SCAN": -11.0}, {"member": "an interstitial Si", "HSE06": -6.1, "DD-r²SCAN": -6.1, "r²SCAN": -6.4}], "agreement": {"margin": 0.7, "all methods": {"on_each_member's_sign": {"agree": 5, "disagree": 0}, "on_each_pair's_order": {"agree": 9, "disagree": 0, "too_close_to_tell": 1}}, "DD-r²SCAN against HSE06": {"on_each_member's_sign": {"agree": 5, "disagree": 0}, "on_each_pair's_order": {"agree": 9, "disagree": 0, "too_close_to_tell": 1}, "mean_difference": -0.26, "mean_absolute_difference_as_percent_of_the_mean_size": 4.6, "mean_absolute_difference_in_changes_between_members_as_percent_of_their_mean_size": 19.0}, "r²SCAN against HSE06": {"on_each_member's_sign": {"agree": 5, "disagree": 0}, "on_each_pair's_order": {"agree": 9, "disagree": 0, "too_close_to_tell": 1}, "mean_difference": -1.02, "mean_absolute_difference_as_percent_of_the_mean_size": 12.5, "mean_absolute_difference_in_changes_between_members_as_percent_of_their_mean_size": 39.3}}}]}